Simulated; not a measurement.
{"property": "segregation of a dopant, solute or vacancy to a planar fault", "host": "IrAl", "host_structure": "B2", "fault": "antiphase boundary on (1 1 0), with a shift of 1/2[1 -1 1]", "guest": "W on a site of Al", "series": ["Guests on sites of Al at the antiphase boundary on (1 1 0), with a shift of 1/2[1 -1 1] in B2 IrAl"], "definition": "A segregation energy is that of the cell with the guest at a site, less that with it at the reference, 11.7 Å from the fault's middle. A negative one means that the fault binds the guest. As the clean fault relaxed, its two sides moved 0.7 Å sideways from the ideal structure's.", "method": "r²SCAN, with plane waves and PAW, in a fixed periodic cell of 132 sites, in which the faults lie 23 Å apart and the guest 8.5 Å from its images. The learned potential PET-MAD, which knows no charge, relaxed 15 starts, with the guest or its neighbours pushed off each site. r²SCAN relaxed every atom, from each ideal site, keeping each start's symmetry. The plane waves faded out smoothly about a cutoff of 570 eV, with Gaussian smearing of 0.2 eV, and energies are taken to zero width. It was relaxed on 3×3×1 k-points, and its energy is on 9×8×2. The DFT code's search for lower electronic states ran on each final structure, on the coarser mesh, and included magnetic ones. PBEsol and RPBE repeated the main sites as single points on r²SCAN's structures, at 330 and 330 eV. The structures were scaled by 0.999 for PBEsol and 1.013 for RPBE, which brings the pure host to that functional's own volume. There is no spin–orbit coupling, and no vibration or temperature. Neighbours are listed out to 3.16 Å, or to 1.22 times the nearest one's distance if that is more.", "known_errors": "These segregation energies haven't been checked against measurements. Wider or longer cells, or denser k-meshes, moved the energies of ten substitutional solutes in nonmagnetic elemental metals by 0.005 eV (5%) on average, and at most by 0.02. Larger cells weren't tried in compounds. A search with three times the starts and no symmetry changed one of 13 cases drawn at random, none of them an interstitial, by over 0.01 eV. That was Ni in TiN, by 0.06, which can leave its site in several directions. A metal's expansion is an estimate, corrected by the finer mesh's stress and a guessed stiffness, and can differ by 0.05 Å from its relaxed structure's.", "doubts": ["Some of these results are doubtful; see the notes after them."], "segregation_energy_on_the_site_nearest_the_fault's_middle_eV": {"r2SCAN": -1.874, "PBEsol": -1.717, "RPBE": -1.597}, "agreement": "The methods agree on the sign. They span 0.277, or 16% of their mean size.", "sites": [{"height_ang": 1.06, "segregation_energy_eV": {"r2SCAN": -1.874, "PBEsol": -1.717, "RPBE": -1.597}, "r2SCAN": {"without_the_guest": {"neighbours_ang": "1 Ir at 2.554, 2 Ir at 2.563, 2 Ir at 2.625, 2 Ir at 2.670, 2 Al at 2.826, 1 Al at 2.950, 2 Al at 2.994, 1 Al at 3.061", "bader_charge_e": 2.23}, "neighbours_ang": "1 Ir at 2.528, 2 Ir at 2.537, 2 Ir at 2.635, 2 Ir at 2.689, 2 Al at 2.874, 2 Al at 3.027, 1 Al at 3.038, 1 Al at 3.092", "move_off_the_site_ang": 0.04, "bader_charge_e": 1.17, "segregation_on_the_coarser_mesh_eV": -1.932}}, {"height_ang": 3.19, "segregation_energy_eV": {"r2SCAN": -1.332, "PBEsol": -1.219, "RPBE": -1.144}, "r2SCAN": {"without_the_guest": {"neighbours_ang": "2 Ir at 2.535, 2 Ir at 2.590, 2 Ir at 2.597, 2 Ir at 2.641, 1 Al at 2.950, 2 Al at 2.994, 1 Al at 2.999, 1 Al at 3.018, 1 Al at 3.061", "bader_charge_e": 2.32}, "neighbours_ang": "2 Ir at 2.519, 2 Ir at 2.595, 2 Ir at 2.609, 2 Ir at 2.705, 1 Al at 2.974, 2 Al at 3.034, 1 Al at 3.052, 1 Al at 3.070, 1 Al at 3.098", "move_off_the_site_ang": 0.07, "bader_charge_e": 1.3, "segregation_on_the_coarser_mesh_eV": -1.371}}, {"height_ang": 5.33, "segregation_energy_eV": {"r2SCAN": -0.487}, "r2SCAN": {"without_the_guest": {"neighbours_ang": "2 Ir at 2.547, 4 Ir at 2.593, 2 Ir at 2.616, 3 Al at 2.993, 1 Al at 2.999, 1 Al at 3.005, 1 Al at 3.018", "bader_charge_e": 2.33}, "neighbours_ang": "2 Ir at 2.551, 4 Ir at 2.602, 2 Ir at 2.646, 3 Al at 3.032, 1 Al at 3.038, 1 Al at 3.052, 1 Al at 3.059", "move_off_the_site_ang": 0.02, "bader_charge_e": 1.29, "segregation_on_the_coarser_mesh_eV": -0.521}}, {"height_ang": 9.57, "segregation_energy_eV": {"r2SCAN": -0.045}, "r2SCAN": {"without_the_guest": {"neighbours_ang": "2 Ir at 2.579, 6 Ir at 2.593, 4 Al at 2.994, 2 Al at 3.000", "bader_charge_e": 2.33}, "neighbours_ang": "2 Ir at 2.595, 4 Ir at 2.607, 2 Ir at 2.616, 2 Al at 3.027, 2 Al at 3.031, 2 Al at 3.040", "move_off_the_site_ang": 0.01, "bader_charge_e": 1.25, "segregation_on_the_coarser_mesh_eV": -0.042}}, {"height_ang": 11.69, "role": "the reference", "stands_at_eV": 0.0, "r2SCAN": {"without_the_guest": {"neighbours_ang": "4 Ir at 2.588, 4 Ir at 2.593, 4 Al at 2.993, 2 Al at 2.998", "bader_charge_e": 2.33}, "neighbours_ang": "8 Ir at 2.607, 4 Al at 3.028, 2 Al at 3.039", "move_off_the_site_ang": 0.0, "bader_charge_e": 1.25}}], "relaxation_volume_at_the_reference_from_the_cell's_pressure_r2SCAN_ang3": 7.5, "clean_fault_r2SCAN": {"energy_mJ_per_m2": 576, "expansion_along_the_normal_ang": 0.19, "volume_for_each_site_ang3": 13.52}, "perfect_crystal_r2SCAN": {"space_group": "Pm-3m (221)", "unstrained_cell_to_which_the_indices_refer": {"a_ang": 2.994, "b_ang": 2.994, "c_ang": 2.994, "alpha": 90.0, "beta": 90.0, "gamma": 90.0}, "bulk_modulus_at_fixed_shape_and_sites_GPa": 250}, "structures_r2SCAN": {"about": "The atoms are those nearest the guest, in Å from it, with z along the fault's normal.", "cell_ang": [[0.0, 8.467, 0.0], [-8.981, 0.0, 0.0], [-1.497, 0.723, 23.471]], "at_a_height_of_1.06_ang": ["W 0.000 0.000 0.000", "Ir -0.006 1.150 -2.251", "Ir -1.499 -2.041 0.135", "Ir 1.503 -2.041 0.134", "Ir -1.494 2.167 0.127", "Ir 1.497 2.166 0.128", "Ir 1.494 -0.028 2.236", "Ir -1.493 -0.027 2.236", "Al 1.533 -0.947 -2.237", "Al -1.539 -0.949 -2.236", "Al -3.026 0.042 0.014", "Al 3.027 0.042 0.014", "Al 0.001 2.105 2.191", "Al 0.001 -2.172 2.200", "Ir -0.004 -3.085 -2.280", "Ir 3.004 1.154 -2.280", "Ir -3.007 1.154 -2.282", "Al 0.001 -4.208 0.017", "Al 1.509 3.315 -2.188", "Al -1.514 3.316 -2.187", "Al 3.004 2.088 2.177", "Al -3.004 2.088 2.176", "Al 3.007 -2.152 2.183", "Al -3.006 -2.152 2.183", "Al 0.000 -0.049 4.314", "Ir -0.003 -0.847 -4.388", "Al 1.509 1.260 -4.323", "Al -1.515 1.260 -4.326"], "at_the_reference": ["W 0.000 0.000 0.000", "Ir -1.509 -0.007 2.126", "Ir 1.509 0.007 -2.126", "Ir 1.514 -2.123 0.005", "Ir 1.514 2.123 -0.003", "Ir 1.508 -0.007 2.127", "Ir -1.508 0.007 -2.127", "Ir -1.514 -2.123 0.003", "Ir -1.514 2.123 -0.005", "Al 0.001 -2.134 -2.146", "Al -0.001 2.134 2.146", "Al 3.030 0.000 0.000", "Al -3.030 0.000 0.000", "Al -0.001 -2.148 2.150", "Al 0.001 2.148 -2.150", "Al 0.000 4.234 0.000", "Al 3.006 -2.118 -2.137", "Al 3.005 2.117 2.137", "Al -3.005 -2.117 -2.137", "Al -3.006 2.118 2.137", "Al 3.005 -2.130 2.139", "Al -3.005 2.130 -2.139", "Al 3.006 2.130 -2.139", "Al -3.006 -2.130 2.139", "Al -0.001 -0.013 4.269", "Al 0.001 0.013 -4.269"]}, "notes_on_the_results": {"doubts": ["The two farthest sites differ by 0.045 eV, or 2% of the largest energy near the fault, so the reference is that uncertain."]}, "run_times": ["r²SCAN relaxation of the perfect crystal, in the DFT code (2 atoms): 17 s on 8 vCPUs (AMD EPYC).", "a search of a boundary's structures on the learned potential PET-MAD (22 atoms): 32 s on 16 vCPUs (AMD EPYC).", "r²SCAN relaxation of a fault, with single points of it and of the perfect crystal, in the DFT code (22 atoms): 722 s on 16 vCPUs (AMD EPYC).", "a search of a guest's sites and forms on the learned potential PET-MAD (132 atoms): 43 s on 16 vCPUs (AMD EPYC).", "r²SCAN runs of the wide cell without a guest, in the DFT code, 2 runs (132 atoms): 410 to 1,190 s each on 16 vCPUs (Intel Xeon, Intel Xeon 6975P-C).", "r²SCAN relaxation and single point of a guest at one site, in the DFT code, 4 runs (132 atoms): 1,520 to 2,321 s each on 32 vCPUs (AMD EPYC 9755, Intel Xeon).", "r²SCAN relaxation and single point of a guest at one site, in the DFT code (132 atoms): 2,234 s on 16 vCPUs (Intel Xeon 6975P-C).", "PBEsol search for the perfect crystal's volume, in the DFT code (2 atoms): 5 s on 8 vCPUs (AMD EPYC).", "PBEsol single points on r²SCAN's structures, in the DFT code, 3 runs (132 atoms): 498 to 1,138 s each on 16 vCPUs (AMD EPYC, Intel Xeon).", "RPBE search for the perfect crystal's volume, in the DFT code (2 atoms): 6 s on 8 vCPUs (AMD EPYC).", "RPBE single points on r²SCAN's structures, in the DFT code, 3 runs (132 atoms): 543 to 1,647 s each on 16 vCPUs (AMD EPYC, Intel Xeon)."]}